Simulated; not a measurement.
{"series": "On a body-centred cubic metal's (110) face with an adatom, a metal atom takes 1 CO", "what_changes": "the metal", "about": "These values are gathered from the members' own records, and the series may have further members that aren't given here. A pair of members is compared in the methods that have both. The methods disagree on it if two put it in opposite orders, each by more than any stated margin, and it's otherwise too close to tell if one is within that margin. Signs are counted likewise. A percentage is null where the mean size is within the margin. Agreement between methods doesn't show that they're right.", "quantities": [{"quantity": "the energy to take up the last ligand, in eV", "methods_and_checks": ["A model of a step in thermal atomic layer etching. Materials and reagents are varied systematically, so this pair needn't be a known or workable etch. Each value is the energy of its equation's right side less the left, so a large positive one is a very unfavourable step. What isn't in square brackets is a gas. Each gas is the one written molecule, though some would condense or form dimers, as those of Al and Ga do strongly. Plane-wave PAW DFT, with no zero-point terms. Learned potentials proposed the structures, r²SCAN+rVV10 converged them, and any other method is a single point on those. RPBE has no dispersion term, so can put a state that dispersion binds, as it does a large adsorbed molecule, far too high. This sort of step hasn't been checked against measurements on surfaces."], "members": [{"member": "Mo", "note": "[surface] + CO → [Mo with 1 CO]. No carbonyl was checked against measurements, and these methods may all bind CO far too strongly. The hybrids bind two CO to gaseous CoCl₂, NiCl₂ and CuCl 24 to 59% more weakly than r²SCAN+rVV10 does. The surface has reduced one CO or more, by their Bader charges. With 1 CO, a CO is bound side-on, by its O too.", "r²SCAN+rVV10": -2.42, "rev-vdW-DF2": -2.2, "RPBE": -1.62}, {"member": "W", "note": "[surface] + CO → [W with 1 CO]. No carbonyl was checked against measurements, and these methods may all bind CO far too strongly. The hybrids bind two CO to gaseous CoCl₂, NiCl₂ and CuCl 24 to 59% more weakly than r²SCAN+rVV10 does. The surface has reduced one CO or more, by their Bader charges. With 1 CO, a CO is bound side-on, by its O too. By a learned potential, the surface with 1 CO on its W atom is metastable by about 1.5 eV.", "r²SCAN+rVV10": -2.4, "rev-vdW-DF2": -2.15, "RPBE": -1.57}], "agreement": {"margin": 0.03, "all methods but RPBE": {"on_each_member's_sign": {"agree": 2, "disagree": 0}, "on_each_pair's_order": {"agree": 0, "disagree": 0, "too_close_to_tell": 1}}, "all methods": {"on_each_member's_sign": {"agree": 2, "disagree": 0}, "on_each_pair's_order": {"agree": 0, "disagree": 0, "too_close_to_tell": 1}}, "rev-vdW-DF2 against r²SCAN+rVV10": {"on_each_member's_sign": {"agree": 2, "disagree": 0}, "on_each_pair's_order": {"agree": 0, "disagree": 0, "too_close_to_tell": 1}, "mean_difference": 0.235, "mean_absolute_difference_as_percent_of_the_mean_size": 9.8, "mean_absolute_difference_in_changes_between_members_as_percent_of_their_mean_size": null}, "RPBE against r²SCAN+rVV10": {"on_each_member's_sign": {"agree": 2, "disagree": 0}, "on_each_pair's_order": {"agree": 0, "disagree": 0, "too_close_to_tell": 1}, "mean_difference": 0.815, "mean_absolute_difference_as_percent_of_the_mean_size": 33.8, "mean_absolute_difference_in_changes_between_members_as_percent_of_their_mean_size": null}}}, {"quantity": "the energy for the atom to leave with its ligands, in eV", "methods_and_checks": ["A model of a step in thermal atomic layer etching. Materials and reagents are varied systematically, so this pair needn't be a known or workable etch. Each value is the energy of its equation's right side less the left, so a large positive one is a very unfavourable step. What isn't in square brackets is a gas. Each gas is the one written molecule, though some would condense or form dimers, as those of Al and Ga do strongly. Plane-wave PAW DFT, with no zero-point terms. Learned potentials proposed the structures, r²SCAN+rVV10 converged them, and any other method is a single point on those. RPBE has no dispersion term, so can put a state that dispersion binds, as it does a large adsorbed molecule, far too high. This sort of step hasn't been checked against measurements on surfaces."], "members": [{"member": "Mo", "note": "[Mo with 1 CO] → [flat surface] + Mo(CO). No carbonyl was checked against measurements, and these methods may all bind CO far too strongly. The hybrids bind two CO to gaseous CoCl₂, NiCl₂ and CuCl 24 to 59% more weakly than r²SCAN+rVV10 does. The surface has reduced one CO or more, by their Bader charges. With 1 CO, a CO is bound side-on, by its O too.", "r²SCAN+rVV10": 6.77, "rev-vdW-DF2": 6.94, "RPBE": 5.6}, {"member": "W", "note": "[W with 1 CO] → [flat surface] + W(CO). No carbonyl was checked against measurements, and these methods may all bind CO far too strongly. The hybrids bind two CO to gaseous CoCl₂, NiCl₂ and CuCl 24 to 59% more weakly than r²SCAN+rVV10 does. The surface has reduced one CO or more, by their Bader charges. With 1 CO, a CO is bound side-on, by its O too. By a learned potential, the surface with 1 CO on its W atom is metastable by about 1.5 eV.", "r²SCAN+rVV10": 8.24, "rev-vdW-DF2": 8.27, "RPBE": 6.92}], "agreement": {"margin": 0.03, "all methods but RPBE": {"on_each_member's_sign": {"agree": 2, "disagree": 0}, "on_each_pair's_order": {"agree": 1, "disagree": 0}}, "all methods": {"on_each_member's_sign": {"agree": 2, "disagree": 0}, "on_each_pair's_order": {"agree": 1, "disagree": 0}}, "rev-vdW-DF2 against r²SCAN+rVV10": {"on_each_member's_sign": {"agree": 2, "disagree": 0}, "on_each_pair's_order": {"agree": 1, "disagree": 0}, "mean_difference": 0.1, "mean_absolute_difference_as_percent_of_the_mean_size": 1.3, "mean_absolute_difference_in_changes_between_members_as_percent_of_their_mean_size": 9.5}, "RPBE against r²SCAN+rVV10": {"on_each_member's_sign": {"agree": 2, "disagree": 0}, "on_each_pair's_order": {"agree": 1, "disagree": 0}, "mean_difference": -1.25, "mean_absolute_difference_as_percent_of_the_mean_size": 16.6, "mean_absolute_difference_in_changes_between_members_as_percent_of_their_mean_size": 10.2}}}, {"quantity": "the energy of the whole removal from this site, in eV", "methods_and_checks": ["A model of a step in thermal atomic layer etching. Materials and reagents are varied systematically, so this pair needn't be a known or workable etch. Each value is the energy of its equation's right side less the left, so a large positive one is a very unfavourable step. What isn't in square brackets is a gas. Each gas is the one written molecule, though some would condense or form dimers, as those of Al and Ga do strongly. Plane-wave PAW DFT, with no zero-point terms. Learned potentials proposed the structures, r²SCAN+rVV10 converged them, and any other method is a single point on those. RPBE has no dispersion term, so can put a state that dispersion binds, as it does a large adsorbed molecule, far too high. This sort of step hasn't been checked against measurements on surfaces."], "members": [{"member": "Mo", "note": "[surface] + CO → [flat surface] + Mo(CO). No carbonyl was checked against measurements, and these methods may all bind CO far too strongly. The hybrids bind two CO to gaseous CoCl₂, NiCl₂ and CuCl 24 to 59% more weakly than r²SCAN+rVV10 does.", "r²SCAN+rVV10": 4.35, "rev-vdW-DF2": 4.74, "RPBE": 3.98}, {"member": "W", "note": "[surface] + CO → [flat surface] + W(CO). No carbonyl was checked against measurements, and these methods may all bind CO far too strongly. The hybrids bind two CO to gaseous CoCl₂, NiCl₂ and CuCl 24 to 59% more weakly than r²SCAN+rVV10 does.", "r²SCAN+rVV10": 5.83, "rev-vdW-DF2": 6.11, "RPBE": 5.34}], "agreement": {"margin": 0.03, "all methods but RPBE": {"on_each_member's_sign": {"agree": 2, "disagree": 0}, "on_each_pair's_order": {"agree": 1, "disagree": 0}}, "all methods": {"on_each_member's_sign": {"agree": 2, "disagree": 0}, "on_each_pair's_order": {"agree": 1, "disagree": 0}}, "rev-vdW-DF2 against r²SCAN+rVV10": {"on_each_member's_sign": {"agree": 2, "disagree": 0}, "on_each_pair's_order": {"agree": 1, "disagree": 0}, "mean_difference": 0.335, "mean_absolute_difference_as_percent_of_the_mean_size": 6.6, "mean_absolute_difference_in_changes_between_members_as_percent_of_their_mean_size": 7.4}, "RPBE against r²SCAN+rVV10": {"on_each_member's_sign": {"agree": 2, "disagree": 0}, "on_each_pair's_order": {"agree": 1, "disagree": 0}, "mean_difference": -0.43, "mean_absolute_difference_as_percent_of_the_mean_size": 8.4, "mean_absolute_difference_in_changes_between_members_as_percent_of_their_mean_size": 8.1}}}, {"quantity": "the energy of the whole removal from the bulk crystal, in eV", "methods_and_checks": ["A model of a step in thermal atomic layer etching. Materials and reagents are varied systematically, so this pair needn't be a known or workable etch. Each value is the energy of its equation's right side less the left, so a large positive one is a very unfavourable step. What isn't in square brackets is a gas. Each gas is the one written molecule, though some would condense or form dimers, as those of Al and Ga do strongly. Plane-wave PAW DFT, with no zero-point terms. Learned potentials proposed the structures, r²SCAN+rVV10 converged them, and any other method is a single point on those. RPBE has no dispersion term, so can put a state that dispersion binds, as it does a large adsorbed molecule, far too high. This sort of step hasn't been checked against measurements on surfaces."], "members": [{"member": "Mo", "note": "[Mo's share of the crystal] + CO → Mo(CO). No carbonyl was checked against measurements, and these methods may all bind CO far too strongly. The hybrids bind two CO to gaseous CoCl₂, NiCl₂ and CuCl 24 to 59% more weakly than r²SCAN+rVV10 does.", "r²SCAN+rVV10": 5.28, "rev-vdW-DF2": 5.62, "RPBE": 4.75}, {"member": "W", "note": "[W's share of the crystal] + CO → W(CO). No carbonyl was checked against measurements, and these methods may all bind CO far too strongly. The hybrids bind two CO to gaseous CoCl₂, NiCl₂ and CuCl 24 to 59% more weakly than r²SCAN+rVV10 does.", "r²SCAN+rVV10": 7.02, "rev-vdW-DF2": 7.1, "RPBE": 6.28}], "agreement": {"margin": 0.03, "all methods but RPBE": {"on_each_member's_sign": {"agree": 2, "disagree": 0}, "on_each_pair's_order": {"agree": 1, "disagree": 0}}, "all methods": {"on_each_member's_sign": {"agree": 2, "disagree": 0}, "on_each_pair's_order": {"agree": 1, "disagree": 0}}, "rev-vdW-DF2 against r²SCAN+rVV10": {"on_each_member's_sign": {"agree": 2, "disagree": 0}, "on_each_pair's_order": {"agree": 1, "disagree": 0}, "mean_difference": 0.21, "mean_absolute_difference_as_percent_of_the_mean_size": 3.4, "mean_absolute_difference_in_changes_between_members_as_percent_of_their_mean_size": 14.9}, "RPBE against r²SCAN+rVV10": {"on_each_member's_sign": {"agree": 2, "disagree": 0}, "on_each_pair's_order": {"agree": 1, "disagree": 0}, "mean_difference": -0.635, "mean_absolute_difference_as_percent_of_the_mean_size": 10.3, "mean_absolute_difference_in_changes_between_members_as_percent_of_their_mean_size": 12.1}}}]}